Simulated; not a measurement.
{"formula": "La2SnTe5", "space_group": "Pbam", "property": "plasma frequency and Fermi velocity", "method": {"name": "r²SCAN+rVV10", "program": "The DFT code and BoltzTraP2 26.3.1", "known_error": "In our tests on 28 metals, its plasma frequencies missed the measured ones by 13% in the median and were mostly too high, most of all in the magnets Fe and FeSn, at 1.7 and 2.6 times the measured."}, "notes": ["BoltzTraP2 interpolated the bands from 528 irreducible k-points. The sums over the Fermi surface are at 300 K, without spin–orbit coupling. The plasma frequency is Drude's, unscreened. All electrons are taken to have one mean free path λ, which isn't calculated. Correlations that make electrons heavier are left out."], "structure": {"cell": {"a": 8.657, "b": 12.814, "c": 4.543}, "sites": [["La", "4g", 0.0763, 0.3277, 0], ["Sn", "2b", 0, 0, 0.5], ["Te", "2d", 0, 0.5, 0.5], ["Te", "4g", 0.2035, 0.0644, 0], ["Te", "4h", 0.146, 0.7909, 0.5]], "relaxed_in": "r²SCAN+rVV10", "starting_structure": "a guess, made by putting other elements into another crystal's structure, and relaxing or resizing it with learned potentials"}, "values": {"plasma_frequency_eV": 1.76, "rms_fermi_velocity_1e5_m_per_s": 3.21, "resistivity_times_mean_free_path_1e-16_ohm_m2": 59.2, "lowest_plasma_frequency_eV": 0.84, "highest_plasma_frequency_eV": 2.36, "resistivity_times_mean_free_path_along_best_axis_1e-16_ohm_m2": 32.3, "resistivity_times_mean_free_path_along_worst_axis_1e-16_ohm_m2": 209}, "ground_state": {"method": "r²SCAN+rVV10", "program": "dft", "energy_above_hull_meV_per_atom": 43, "magnetic_order": "none"}, "notes_on_the_results": {"notes": ["The plasma frequency is 2.36 eV along c, 1.73 along a and 0.84 along b, with a root mean square of 1.76. On their own k-mesh, these sums have 0.36 states per eV and atom at the Fermi level.", "The resistivity times λ is 32.3 × 10⁻¹⁶ Ω m² along c, 66.8 along a and 209 along b, with a harmonic mean of 59.2."]}, "run_times": {"this_property": ["r²SCAN+rVV10 single point with band energies, 7 runs (16 atoms, 135 k-points): from 21 s (bands at 90 k-points) to 62 s (bands at 528 k-points) on 16 vCPUs (AMD EPYC), summing to 5.0 min.", "BoltzTraP2, band interpolation and Boltzmann transport, 4 runs (16 atoms, 4 bands): from 3 s (40 irreducible k-points) to 5 s (528 irreducible k-points) on 4 vCPUs (AMD EPYC), summing to 14 s.", "Together these used 81 vCPU-minutes."]}}